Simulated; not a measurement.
{"reaction": "Si(CH3)3(OCH3) + cyclo[CH2SiH2CH2SiH2] → Si(CH3)3(CH2SiH2CH2SiH2OCH3)", "site": "cyclo[CH2SiH2CH2SiH2] stands for a carbosilane ring of two Si. The surface is a low-k SiOCH.", "what": "Exchange, which opens the ring. It breaks Si–O and Si–C, and makes Si–C and Si–O.", "about": "In area-selective deposition, unwanted growth often starts at a few sites or flaws of the surface that should stay bare. This is one first reaction at such a site, of a precursor, a fragment of one, an inhibitor, a co-reactant or a by-product. The second reactant is a small molecule that stands for one site of a surface, and its other groups only cap the bonds that would go on into the solid. It's free in the gas, so it lacks the solid's stiffness, crowding and neighbouring sites, and a cap that bends round and binds can set a value or a trend. Each molecule is taken as a monomer, though some dimerise, as many of Al's do. The entropies and rates are those of two free molecules, so they don't give a chance of sticking to a surface. The reaction was listed by rule, so the same pair may react faster in another way, and its molecules may never have been made. A complex may be held by a cap, and needn't be the lowest. Formulas show which atoms were joined at the start, and no multiple bonds.", "method": {"program": "PySCF 2.15.1, in Gaussian basis sets with density fitting. Elements beyond Kr have scalar-relativistic core potentials, and lighter ones no relativity.", "search": "The learned potential OrbMol-v2 searched each molecule's shapes, conformers and spins. It sought the path from random guesses with the bonds half made, and by drawing the free molecules together, and followed each saddle down on both sides. Isomers of one complex are taken to interconvert freely.", "structures": "The lowest few forms of each molecule and the lowest path's saddles were relaxed in ωB97X-D3(BJ), in def2-TZVP with def2-SVP on C and H. So were that path's intermediates, and the reactants' complex and the deepest one where the potential binds them by over 34 kJ/mol, in one whole spin. That functional also gave the harmonic vibrations (by finite differences), the dipoles, the Mayer bond orders and the Hirshfeld charges, whose free atoms are spherical, spin-restricted Hartree–Fock ones.", "energies": "Single points on those structures in def2-TZVPD, with no counterpoise correction. ωB97M-V is the main method, and each molecule has the spin that is lowest in it. Open shells are unrestricted, and so is a singlet saddle, pair's complex or molecule with a partly filled d shell, where ωB97X-D3(BJ) finds that lower. Those states were tested for stability only in that functional, from which the others start. The d⁰ molecules of Cr, Ru and Os were tested too, unless a doubt says otherwise, but are taken as open shells only where all four functionals prefer that by 8 kJ/mol or more, since exact exchange favours it. Other singlet molecules are restricted and untested. r²SCAN has no exact exchange, and usually puts barriers too low. Spin–orbit coupling is left out, but for the levels of free O, OH and halogen atoms, which are from separate first-order PBE0 runs in our DFT code.", "thermal_terms": "Ideal gases at 1 bar, of rigid rotors with unscaled harmonic vibrations, each in one conformer. The entropy of modes under about 100 cm⁻¹ is damped by Grimme's formula. All the methods share these terms.", "rates": "Transition-state theory from the free reactants over each saddle, with Eckart's tunnelling. That is in series with their meeting, as hard spheres 5 Å across, and with the products' parting, by detailed balance with such a meeting (or for a single product, with its falling apart at kT/h). They're forward rates, in the limit of high pressure, with any complex in a steady state. An error of 10 kJ/mol changes one eightfold at 300 °C. The shared entropies' error can be tenfold too, and isn't in the spread."}, "known_errors": ["Against measurements on small molecules, ωB97M-V missed three of our five marks. Its reaction enthalpies are off by 7 kJ/mol on average (8%) in 27 cases with no transition metal, which passed, and by 20 (24%) in 14 with one, which missed. Its 16 rates of abstraction are off threefold on average, which passed. Its 12 other rates are off twentyfold, and their changes between like cases by 106%, which missed. The worst are its only two of transition metals: Ti(NMe2)4 with NH3 is ten million times too slow, for no known reason, and Fe(CO)4 with H2, which changes spin, 20,000 times too fast. Its 20 activation energies are off by 7 kJ/mol (42%), which missed. In that order CCSD(T), which lacks that Ti case, is off by 6%, 16%, elevenfold, eightfold and 21%. Four more cases have no calculated rate. Nearly all the rates are of silanes and germanes, and none is of Mo, W, Ru, Rh or Ir, nor of an exchange between centres, a silylation, an addition to an oxo or a transfer of O.", "In 47 random cases with a rate, most of them small, a separate search from other random starts gave one over ten times higher in 1 (2%), by 300,000 times, and over ten times lower in 2.", "DFT refines only the potential's lowest saddle for a stage, unless that fails. ", "No site's model was checked against a measurement on a surface. So a small difference between two sites may be chance."], "molecules": {"Si(CH3)3(OCH3)": {"spin": "singlet", "reacting_bonds": ["Si–O 1.66 Å, order 1.12"], "charges_e": ["Si +0.43"], "dipole_D": 1.14, "symmetry_number": 1}, "cyclo[CH2SiH2CH2SiH2]": {"spin": "singlet", "reacting_bonds": ["Si–C 1.89 Å, order 1.03"], "charges_e": ["Si +0.34"], "dipole_D": 0.4, "symmetry_number": 2}, "Si(CH3)3(CH2SiH2CH2SiH2OCH3)": {"spin": "singlet", "reacting_bonds": ["Si–C 1.88 Å, order 1.03", "Si–O 1.65 Å, order 1.08"], "charges_e": ["Si +0.39", "Si +0.39"], "dipole_D": 1.32, "symmetry_number": 1}}, "the_parted_bond_in_the_product": "Si–O 3.73 Å, order 0.00", "reaction_enthalpy_at_298_K_kJ_mol": {"ωB97M-V": -86.0, "PW6B95-D3(BJ)": -80.2, "PBE0-D3(BJ)": -86.2, "r²SCAN-D4": -83.6, "range": "6.0 kJ/mol, 7% of their mean size", "signs": "agree"}, "of_which_zero_point_kJ_mol": 7.9, "reaction_entropy_at_298_K_J_mol_K": -162.7, "ωB97M-V_reaction_free_energy_at_1_bar_kJ_mol": {"100 °C": -24.3, "200 °C": -6.6, "300 °C": 11.2, "400 °C": 29.0}, "paths": [{"whole_spin": "singlet", "tries": 128, "path": "The lowest found. A lower one may exist.", "stages": [{"imaginary_mode_cm-1": "235i", "enthalpy_over_the_free_reactants_at_298_K_kJ_mol": {"ωB97M-V": 155.3, "PW6B95-D3(BJ)": 153.4, "PBE0-D3(BJ)": 156.7, "r²SCAN-D4": 160.0, "range": "6.6 kJ/mol, 4% of their mean size", "signs": "agree"}, "of_which_zero_point_kJ_mol": 10.6, "entropy_at_298_K_J_mol_K": -204.9, "parting": ["Si–O 1.81 Å, order 0.65", "Si–C 2.38 Å, order 0.44"], "forming": ["Si–C 2.49 Å, order 0.39", "Si–O 1.78 Å, order 0.69"], "charge_on_the_first_reactants_atoms_e": 0.19, "structure_Å": "C 0.00 0.00 0.00; H 0.78 0.20 -0.74; H 0.20 0.54 0.93; H -0.06 -1.08 0.20; O -1.27 0.41 -0.57; Si -1.53 1.99 -1.41; C -0.96 1.96 -3.19; H -1.66 2.52 -3.83; H -0.92 0.93 -3.58; H 0.03 2.42 -3.29; C -0.08 2.88 -0.55; H -0.09 3.91 -0.94; H 0.92 2.47 -0.75; H -0.21 2.96 0.55; C -2.94 3.08 -0.84; H -2.58 4.07 -0.53; H -3.44 2.62 0.03; H -3.71 3.20 -1.62; C -3.39 0.55 -2.22; H -3.33 1.33 -3.00; H -4.42 0.63 -1.83; Si -2.76 -0.45 -0.16; H -2.14 -0.97 1.12; H -3.88 0.34 0.41; C -3.14 -1.98 -1.16; H -4.17 -2.31 -0.91; H -2.45 -2.82 -0.97; Si -3.09 -1.15 -2.84; H -1.72 -1.29 -3.41; H -4.03 -1.75 -3.84"}]}], "rates": {"°C": [100, 200, 300, 400], "log10_rate_constant_cm3_per_molecule_and_s": {"ωB97M-V": [-38.9, -34.1, -31.0, -28.7], "PW6B95-D3(BJ)": [-38.6, -33.9, -30.8, -28.6], "PBE0-D3(BJ)": [-39.1, -34.2, -31.1, -28.8], "r²SCAN-D4": [-39.5, -34.6, -31.4, -29.1], "range": [0.9, 0.7, 0.6, 0.5]}, "ωB97M-V_log10_chance_per_collision": [-29.4, -24.6, -21.6, -19.4], "ωB97M-V_limited_at_300_°C_by": "a saddle", "ωB97M-V_tunnelling_factor_at_the_highest_saddle": [1.0, 1.0, 1.0, 1.0]}, "run_times": ["search over shapes, conformers and spins, with the learned potential OrbMol-v2, 2 runs (12 to 18 atoms): 24 to 51 s each on 4 vCPUs (AMD EPYC).", "ωB97X-D3(BJ) relaxations and vibrations, and single points in four functionals, in PySCF (18 atoms): 464 s on 8 vCPUs (AMD EPYC).", "ωB97X-D3(BJ) relaxations and vibrations, and single points in four functionals, in PySCF (12 atoms): 348 s on 4 vCPUs (AMD EPYC).", "search over shapes, conformers and spins, with the learned potential OrbMol-v2 (30 atoms): 129 s on 16 vCPUs (AMD EPYC).", "ωB97X-D3(BJ) relaxations and vibrations, and single points in four functionals, in PySCF (30 atoms): 1,970 s on 16 vCPUs (Intel Xeon).", "search for a reaction's path, with the learned potential OrbMol-v2, 2 runs (30 atoms): 727 to 1,355 s each on 16 vCPUs (AMD EPYC, Intel Xeon).", "ωB97X-D3(BJ) saddle search and vibrations, and single points in four functionals, in PySCF (30 atoms): 3,447 s on 16 vCPUs (Intel Xeon)."]}